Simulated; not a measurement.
{"series": "Local modes of C_P–v_P in zinc-blende InP, by charge", "what_changes": "the charge", "about": "These values are gathered from the members' own records, and the series may have further members that aren't given here. A pair of members is compared in the methods that have both. The methods disagree on it if two put it in opposite orders, each by more than any stated margin, and it's otherwise too close to tell if one is within that margin. Signs are counted likewise. A percentage is null where the mean size is within the margin. Agreement between methods doesn't show that they're right.", "quantities": [{"quantity": "the harmonic wavenumber of the highest local vibrational mode of the defect's light atoms and their neighbours, in cm⁻¹", "methods_and_checks": ["Plane-wave PAW DFT in VASP, by finite displacements, in cells of 64 to 224 sites. Each method relaxes the defect itself, on one fixed lattice. A mode counts as local only outside the host's phonon bands, so a defect with none may still vibrate faster than one whose mode lies in a gap between them. Another method's value is for the mode that is highest in r²SCAN, though it may not be that method's own highest. It's r²SCAN's value times their ratio, which may be from a smaller cell or fewer k-points. A small v is a vacancy. For modes of heavier atoms, r²SCAN passed a check against 45 measured lines in semiconductors, with none in an oxide. It found no mode for one. Its harmonic values of the rest were 2.0% off on average and 9% at worst, and its changes between defects in one host were 8% off, with the right sign in 269 of the 270 that were over 3%. HSE06 was about 2% off, and PBEsol and RPBE 3 to 4% too low."], "members": [{"member": "0", "note": "In r²SCAN it lies 65% above the host's phonon bands. The light atom with the largest share is C (95%), which is nearest to In at 2.18 Å and In at 2.23 Å.", "r²SCAN": 565.0, "HSE06": 572.0, "PBEsol": 550.0, "RPBE": 552.0}, {"member": "+2", "note": "In r²SCAN it lies 70% above the host's phonon bands. The light atom with the largest share is C (95%), which is nearest to In at 2.16 Å and In at 2.23 Å.", "r²SCAN": 582.0, "HSE06": 592.0, "PBEsol": 572.0, "RPBE": 578.0}], "agreement": {"margin": 10.0, "all methods": {"on_each_member's_sign": {"agree": 2, "disagree": 0}, "on_each_pair's_order": {"agree": 1, "disagree": 0}}, "HSE06 against r²SCAN": {"on_each_member's_sign": {"agree": 2, "disagree": 0}, "on_each_pair's_order": {"agree": 1, "disagree": 0}, "mean_difference": 8.5, "mean_absolute_difference_as_percent_of_the_mean_size": 1.5, "mean_absolute_difference_in_changes_between_members_as_percent_of_their_mean_size": 17.6}, "PBEsol against r²SCAN": {"on_each_member's_sign": {"agree": 2, "disagree": 0}, "on_each_pair's_order": {"agree": 1, "disagree": 0}, "mean_difference": -12.5, "mean_absolute_difference_as_percent_of_the_mean_size": 2.2, "mean_absolute_difference_in_changes_between_members_as_percent_of_their_mean_size": 29.4}, "RPBE against r²SCAN": {"on_each_member's_sign": {"agree": 2, "disagree": 0}, "on_each_pair's_order": {"agree": 1, "disagree": 0}, "mean_difference": -8.5, "mean_absolute_difference_as_percent_of_the_mean_size": 1.5, "mean_absolute_difference_in_changes_between_members_as_percent_of_their_mean_size": 52.9}}}]}